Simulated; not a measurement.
{"series": "The cleavage of diamond-cubic Si on (1 1 1), with guests on Si sites, 1 in 1 cell", "what_changes": "the guest", "about": "These values are gathered from the members' own records, and the series may have further members that aren't given here. A pair of members is compared in the methods that have both. The methods disagree on it if two put it in opposite orders, each by more than any stated margin, and it's otherwise too close to tell if one is within that margin. Signs are counted likewise. A percentage is null where the mean size is within the margin. Agreement between methods doesn't show that they're right.", "quantities": [{"quantity": "the change in the relaxed work of separation, in eV for each guest", "methods_and_checks": ["The work of separation is the energy to part the crystal at a cut, per unit area, and so is the sum of the two new faces' energies. The rigid one moves the two sides apart with no atom relaxed, and the traction is its slope with the opening. The relaxed work's change for each guest is the guest's energy on the new face less that in the crystal, which is the segregation energy in Rice and Wang's theory of embrittlement. A negative one weakens the crystal. The number of guests is fixed, as in a fast fracture, and every cell is neutral. r²SCAN relaxed a member in VASP 6.6.1 (a patched build), and any other functional is a single point on its structures, strained to its own lattice but for HSE06 and r²SCAN+rVV10. Values of this sort haven't been checked against measurements."], "members": [{"member": "P", "r2SCAN": -1.54, "PBEsol": -1.36, "r2SCAN+rVV10": -1.5, "HSE06": -1.63}, {"member": "Ge", "r2SCAN": -0.15, "PBEsol": -0.17, "r2SCAN+rVV10": -0.14, "HSE06": -0.16}, {"member": "As", "note": "The parted crystal is nearly as low as the guests' form in the crystal, or lower. So that form is probably only metastable, and a crack with the guests on its faces, which wasn't searched, may lie lower.", "r2SCAN": -2.09, "PBEsol": -1.87, "r2SCAN+rVV10": -2.05, "HSE06": -2.18}], "agreement": {"margin": 0.03, "all methods": {"on_each_member's_sign": {"agree": 3, "disagree": 0}, "on_each_pair's_order": {"agree": 3, "disagree": 0}}, "PBEsol against r2SCAN": {"on_each_member's_sign": {"agree": 3, "disagree": 0}, "on_each_pair's_order": {"agree": 3, "disagree": 0}, "mean_difference": 0.127, "mean_absolute_difference_as_percent_of_the_mean_size": 11.1, "mean_absolute_difference_in_changes_between_members_as_percent_of_their_mean_size": 12.4}, "r2SCAN+rVV10 against r2SCAN": {"on_each_member's_sign": {"agree": 3, "disagree": 0}, "on_each_pair's_order": {"agree": 3, "disagree": 0}, "mean_difference": 0.03, "mean_absolute_difference_as_percent_of_the_mean_size": 2.4, "mean_absolute_difference_in_changes_between_members_as_percent_of_their_mean_size": 1.5}, "HSE06 against r2SCAN": {"on_each_member's_sign": {"agree": 3, "disagree": 0}, "on_each_pair's_order": {"agree": 3, "disagree": 0}, "mean_difference": -0.0633, "mean_absolute_difference_as_percent_of_the_mean_size": 5.0, "mean_absolute_difference_in_changes_between_members_as_percent_of_their_mean_size": 4.1}}}, {"quantity": "the change in the peak of the rigid traction, in per cent", "methods_and_checks": ["The work of separation is the energy to part the crystal at a cut, per unit area, and so is the sum of the two new faces' energies. The rigid one moves the two sides apart with no atom relaxed, and the traction is its slope with the opening. The relaxed work's change for each guest is the guest's energy on the new face less that in the crystal, which is the segregation energy in Rice and Wang's theory of embrittlement. A negative one weakens the crystal. The number of guests is fixed, as in a fast fracture, and every cell is neutral. r²SCAN relaxed a member in VASP 6.6.1 (a patched build), and any other functional is a single point on its structures, strained to its own lattice but for HSE06 and r²SCAN+rVV10. Values of this sort haven't been checked against measurements."], "members": [{"member": "P", "r2SCAN": -20.6, "PBEsol": -18.3, "r2SCAN+rVV10": -19.8}, {"member": "Ge", "r2SCAN": -6.3, "PBEsol": -6.5, "r2SCAN+rVV10": -5.7}, {"member": "As", "note": "The parted crystal is nearly as low as the guests' form in the crystal, or lower. So that form is probably only metastable, and a crack with the guests on its faces, which wasn't searched, may lie lower.", "r2SCAN": -66.9, "PBEsol": -59.8, "r2SCAN+rVV10": -63.6}], "agreement": {"margin": 1.0, "all methods": {"on_each_member's_sign": {"agree": 3, "disagree": 0}, "on_each_pair's_order": {"agree": 3, "disagree": 0}}, "PBEsol against r2SCAN": {"on_each_member's_sign": {"agree": 3, "disagree": 0}, "on_each_pair's_order": {"agree": 3, "disagree": 0}, "mean_difference": 3.07, "mean_absolute_difference_as_percent_of_the_mean_size": 10.2, "mean_absolute_difference_in_changes_between_members_as_percent_of_their_mean_size": 12.0}, "r2SCAN+rVV10 against r2SCAN": {"on_each_member's_sign": {"agree": 3, "disagree": 0}, "on_each_pair's_order": {"agree": 3, "disagree": 0}, "mean_difference": 1.57, "mean_absolute_difference_as_percent_of_the_mean_size": 5.0, "mean_absolute_difference_in_changes_between_members_as_percent_of_their_mean_size": 4.5}}}]}